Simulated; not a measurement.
{"property": "how strain changes a point defect's energies", "host": "silicon", "formula": "Si", "defect": "S on a site of Si paired with an interstitial O", "symbol": "S_Si–O_i", "method": "Plane-wave PAW DFT, in a supercell of 256 sites with one k-point away from Γ, Gaussian smearing of 0.01 eV and no symmetry, at 0 K and without vibrations, dispersion or spin–orbit coupling. Each charge starts from its own lowest site, structure and spin, which a search of many sites, rebonded shapes and random moves had found in r²SCAN and HSE06, without strain and with an older build. Other low shapes or spins were tried again here, and any that came lower was taken. HSE06 relaxed the atoms to 0.005 eV/Å without strain, and to 0.01 at each strain of the series. DD-r²SCAN and r²SCAN each moved the atoms again, without strain. Each method has its own lattice and elastic constants, and its cutoff's middle is 510 eV in HSE06, 570 eV in DD-r²SCAN and 570 eV in r²SCAN. DD-r²SCAN is a dielectric-dependent global hybrid on r²SCAN, whose 8.5% of exact exchange is the inverse of r²SCAN's optical permittivity. G₀W₀ gives only the slope of the host's gap, on r²SCAN's orbitals and lattice and among 6×6×6 k-points, and warned that its gap or screening isn't converged. Each relaxed cell was searched for lower electronic states, with an open shell's net spin held. A strained one starts from the unstrained structure and magnetic order, so another form may come lower under strain. Dipoles come from the stress less the perfect supercell's, averaged over the defect's own symmetry. Charged formation energies have Kumagai and Oba's correction, with r²SCAN's static permittivity and its slope in the strain. Their dipoles take the band edge's own slope, in place of the program's estimated offset.", "known_error": "Against measurements, and as a share of their mean size, HSE06 missed the volumes of 12 dopants in Si, Ge, GaAs and diamond by 20% on average, the pressure shifts of 16 levels in Si, Ge, GaAs and InP by 19%, and the traceless dipoles of 6 defects in Si and diamond by 26%, with every clear sign right. Most of those levels' shifts are largely the band's own. No other host was checked, and so no oxide or nitride.", "definitions": "Strain and stress are positive in tension. The conventional cell's a lies along x and its b in the plane of x and y, and tensors are listed as xx, yy, zz, yz, xz and xy. The elastic dipole is minus the formation energy's slope in the strain, with the atoms' chemical potentials fixed. The relaxation volume is that energy's slope in the pressure, where 1 Å³ is 6.24 meV/GPa. It's the crystal's change of volume at a fixed number of sites. An atom's listed neighbours are only its nearest, and may leave out bonds that are over about a tenth longer. A charged defect's values depend on where its electrons go, and have the Fermi level tied to the valence band's top unless they name the conduction band. Where a strain splits either edge, dipoles and slopes take its mean, while the series takes the highest valence state and the lowest conduction one. Under biaxial strain the crystal is a film on the named plane with a free face, and under uniaxial stress a bar along the named direction with free sides, both by linear elasticity. Slopes are for the printed orientation under each equivalent plane or direction. The series takes at each sign the one that lowers the energy most, as if the defect could turn. Each charge is oriented and turned by itself, so the difference of two charges' printed slopes needn't be a level's.", "notes": [], "host_crystal": {"space_group": "Fd-3m", "a_b_c_Å": {"HSE06": [5.439, 5.439, 5.439], "DD-r²SCAN": [5.438, 5.438, 5.438], "r²SCAN": [5.444, 5.444, 5.444]}, "volume_per_atom_Å3": {"HSE06": 20.11, "DD-r²SCAN": 20.1, "r²SCAN": 20.17}, "bulk_modulus_GPa": {"HSE06": 98, "DD-r²SCAN": 99, "r²SCAN": 97}, "elastic_constants_in_HSE06_GPa": {"C11": 169, "C12": 63, "C44": 81}, "band_gap_eV": {"HSE06": 1.14, "DD-r²SCAN": 1.13, "r²SCAN": 0.77}, "gap_under_pressure_meV_per_GPa": {"HSE06": -17.8, "DD-r²SCAN": -17.0, "r²SCAN": -17.7, "G₀W₀": -15.4}, "dipole_to_add_per_unit_charge_for_the_conduction_band_in_HSE06_eV": [-1.7, -1.7, -1.7, 0.0, 0.0, 0.0]}, "states": [{"charge": 2, "net_spin_μB": 0, "structure_in_HSE06": {"point_group_within_0.04_Å": "m", "in_words": "One S has 4 Si at 2.33 to 2.46 Å, and lies 0.19 Å from a site of Si, which in the perfect crystal has 4 neighbours at a mean 2.35 Å. One O lies between the sites, with 2 Si at 1.59 to 1.64 Å. The host's other largest moves are Si by 0.40 Å and Si by 0.39 Å.", "nearest_atoms_Å": ["O 1.00 0.16 -0.99", "S -1.00 -0.16 0.99", "Si 0.28 1.39 -0.28", "Si 2.06 -0.49 -2.06", "Si -2.33 1.20 2.33", "Si 0.53 -1.61 2.26", "Si -2.26 -1.61 -0.53"]}, "Bader_charges_and_volumes_in_HSE06": "S -1.29 e and 25.7 Å³; O -1.72 e and 15.7 Å³", "elastic_dipole_eV": {"HSE06": [6.6, 6.9, 6.6, 4.8, -3.9, -4.8], "DD-r²SCAN": [6.6, 6.9, 6.6, 4.9, -4.0, -4.9], "r²SCAN": [6.7, 6.9, 6.7, 4.9, -3.9, -4.9]}, "relaxation_volume_Å3": {"HSE06": 11.0, "DD-r²SCAN": 10.9, "r²SCAN": 11.2}, "relaxation_volume_with_the_Fermi_level_at_the_conduction_band_Å3": {"HSE06": 5.3, "DD-r²SCAN": 5.4, "r²SCAN": 5.5}, "slopes_of_the_formation_energy": {"meV_per_%_of_biaxial_strain": {"(0 0 1), (1 0 0)": {"HSE06": -86, "DD-r²SCAN": -87, "r²SCAN": -87}, "(0 1 0)": {"HSE06": -81, "DD-r²SCAN": -82, "r²SCAN": -82}}, "meV_per_%_of_strain_under_uniaxial_stress": {"[1 1 0], [0 1 -1]": {"HSE06": 11, "DD-r²SCAN": 12, "r²SCAN": 11}, "[1 -1 0], [0 1 1]": {"HSE06": -91, "DD-r²SCAN": -93, "r²SCAN": -93}, "[1 0 -1]": {"HSE06": -80, "DD-r²SCAN": -81, "r²SCAN": -80}, "[1 0 1]": {"HSE06": 4, "DD-r²SCAN": 4, "r²SCAN": 3}}}}, {"charge": 1, "net_spin_μB": 1, "structure_in_HSE06": {"point_group_within_0.04_Å": "1", "in_words": "One S has 3 Si at 2.25 to 2.36 Å, and lies 0.35 Å from a site of Si, which in the perfect crystal has 4 neighbours at a mean 2.35 Å. One O lies between the sites, with 2 Si at 1.60 to 1.64 Å. The host's other largest moves are Si by 0.43 Å and Si by 0.37 Å. The largest moments, in μB, are 0.40 on Si.", "nearest_atoms_Å": ["O 1.04 0.08 -0.94", "S -1.04 -0.08 0.94", "Si 0.30 1.32 -0.24", "Si 2.13 -0.56 -1.98", "Si -2.28 1.18 2.33", "Si -2.18 -1.60 -0.47", "Si 0.78 -1.83 2.43"]}, "elastic_dipole_eV": {"HSE06": [8.2, 8.7, 7.3, 1.5, -1.3, -8.7], "DD-r²SCAN": [8.2, 8.7, 7.2, 1.6, -1.3, -8.9], "r²SCAN": [7.8, 8.5, 7.0, 1.8, -1.4, -8.4]}, "relaxation_volume_Å3": {"HSE06": 13.2, "DD-r²SCAN": 13.1, "r²SCAN": 12.9}, "relaxation_volume_with_the_Fermi_level_at_the_conduction_band_Å3": {"HSE06": 10.4, "DD-r²SCAN": 10.3, "r²SCAN": 10.1}, "slopes_of_the_formation_energy": {"meV_per_%_of_biaxial_strain": {"(0 0 1)": {"HSE06": -115, "DD-r²SCAN": -116, "r²SCAN": -112}, "(0 1 0)": {"HSE06": -91, "DD-r²SCAN": -91, "r²SCAN": -86}, "(1 0 0)": {"HSE06": -99, "DD-r²SCAN": -99, "r²SCAN": -98}}, "meV_per_%_of_strain_under_uniaxial_stress": {"[1 1 0]": {"HSE06": 39, "DD-r²SCAN": 40, "r²SCAN": 37}, "[1 -1 0]": {"HSE06": -146, "DD-r²SCAN": -149, "r²SCAN": -142}, "[1 0 -1]": {"HSE06": -56, "DD-r²SCAN": -56, "r²SCAN": -55}, "[0 1 1]": {"HSE06": -62, "DD-r²SCAN": -64, "r²SCAN": -65}, "[1 0 1], [0 1 -1]": {"HSE06": -30, "DD-r²SCAN": -29, "r²SCAN": -26}}}}, {"charge": 0, "net_spin_μB": 0, "structure_in_HSE06": {"point_group_within_0.04_Å": "m", "in_words": "One S lies between the sites, with 2 Si at 2.19 Å. One O lies between the sites, with 2 Si at 1.65 to 1.69 Å. A site of Si, which in the perfect crystal has 4 neighbours at a mean 2.35 Å, is empty, with 1 Si at 2.19 Å, 1 Si at 2.39 Å and 2 Si at 2.55 Å from its middle. The host's other largest moves are Si by 0.36 Å and Si by 0.35 Å.", "nearest_atoms_Å": ["S -0.38 0.38 1.20", "O 0.22 -0.22 -1.31", "Si 1.38 -1.38 -1.54", "Si -0.97 0.97 -1.40", "Si 1.56 1.27 1.69", "Si -1.27 -1.56 1.69"]}, "Bader_charges_and_volumes_in_HSE06": "S -1.33 e and 24.1 Å³; O -1.71 e and 15.1 Å³", "elastic_dipole_eV": {"HSE06": [-2.4, -2.4, 12.0, 2.9, -2.9, 4.3], "DD-r²SCAN": [-2.2, -2.2, 12.4, 2.9, -2.9, 4.3], "r²SCAN": [-2.0, -2.0, 12.0, 2.9, -2.9, 4.1]}, "relaxation_volume_Å3": {"HSE06": 4.0, "DD-r²SCAN": 4.3, "r²SCAN": 4.4}, "slopes_of_the_formation_energy": {"meV_per_%_of_biaxial_strain": {"(0 0 1)": {"HSE06": 136, "DD-r²SCAN": 135, "r²SCAN": 128}, "(0 1 0), (1 0 0)": {"HSE06": -114, "DD-r²SCAN": -118, "r²SCAN": -115}}, "meV_per_%_of_strain_under_uniaxial_stress": {"[1 1 0]": {"HSE06": 18, "DD-r²SCAN": 18, "r²SCAN": 16}, "[1 -1 0]": {"HSE06": 109, "DD-r²SCAN": 108, "r²SCAN": 104}, "[1 0 -1], [0 1 1]": {"HSE06": -84, "DD-r²SCAN": -86, "r²SCAN": -85}, "[1 0 1], [0 1 -1]": {"HSE06": -22, "DD-r²SCAN": -25, "r²SCAN": -23}}}}], "levels": [{"transition": "(+2/+1)", "above_the_valence_band_eV": {"HSE06": 0.47, "DD-r²SCAN": 0.37, "r²SCAN": 0.18}, "growth_of_its_distance_from_the_valence_band_meV_per_GPa": {"HSE06": 14, "DD-r²SCAN": 14, "r²SCAN": 11}, "growth_of_its_distance_from_the_conduction_band_meV_per_GPa": {"HSE06": -32, "DD-r²SCAN": -31, "r²SCAN": -28}}, {"transition": "(+1/0)", "above_the_valence_band_eV": {"HSE06": 0.79, "DD-r²SCAN": 0.82, "r²SCAN": 0.63}, "growth_of_its_distance_from_the_valence_band_meV_per_GPa": {"HSE06": -58, "DD-r²SCAN": -55, "r²SCAN": -53}, "growth_of_its_distance_from_the_conduction_band_meV_per_GPa": {"HSE06": 40, "DD-r²SCAN": 38, "r²SCAN": 35}}], "agreement_of_the_methods": "Each of the defect's volumes and slopes has 3 methods. Of the 28 that aren't close to zero, they agree on every sign, and their range is a median 5% of the largest size. They agree on the order of the charges' volumes.", "series_in_HSE06": {"hydrostatic_pressure": {"volume_change_%": [-1.5, 0.0, 1.5], "pressure_GPa": [1.52, 0.0, -1.42], "band_gap_eV": [1.109, 1.136, 1.162], "charge_+2": {"change_in_formation_energy_meV": [102, 0, -101], "the_same_at_the_conduction_band_meV": [47, 0, -50], "mean_distance_from_S_to_its_4_nearest_Si_Å": [2.387, 2.404, 2.422], "mean_distance_from_O_to_its_2_nearest_Si_Å": [1.617, 1.618, 1.618]}, "charge_+1": {"change_in_formation_energy_meV": [120, 0, -122], "the_same_at_the_conduction_band_meV": [93, 0, -96], "mean_distance_from_S_to_its_3_nearest_Si_Å": [2.286, 2.295, 2.304], "mean_distance_from_O_to_its_2_nearest_Si_Å": [1.619, 1.619, 1.62]}, "charge_0": {"change_in_formation_energy_meV": [35, 0, -37], "mean_distance_from_S_to_its_2_nearest_Si_Å": [2.182, 2.187, 2.191], "mean_distance_from_O_to_its_2_nearest_Si_Å": [1.665, 1.669, 1.672]}, "(+2/+1)_above_the_valence_band_eV": [0.492, 0.473, 0.453], "(+1/0)_above_the_valence_band_eV": [0.703, 0.788, 0.873]}, "biaxial_strain_on_(0 0 1)_unless_another_is_named": {"strain_%": [-2.0, -1.0, 0.0, 1.0, 2.0], "stress_GPa": [-3.92, -1.9, 0.0, 1.8, 3.49], "volume_change_per_unit_strain": 1.26, "band_gap_eV": [0.89, 1.015, 1.136, 0.965, 0.8], "rise_of_the_valence_top_beyond_its_mean_slope_meV": [97, 46, 0, 86, 169], "what_spin–orbit_coupling_would_add_to_that_rise_meV": [0, 0, 0, -14, -15], "charge_+2": {"plane": ["(0 1 0)", "(0 1 0)", null, "(0 0 1)", "(0 0 1)"], "change_in_formation_energy_meV": [344, 170, 0, 81, 148], "the_same_at_the_conduction_band_meV": [-148, -72, 0, -261, -524], "mean_distance_from_S_to_its_4_nearest_Si_Å": [2.378, 2.39, 2.404, 2.42, 2.436], "mean_distance_from_O_to_its_2_nearest_Si_Å": [1.617, 1.617, 1.618, 1.618, 1.618]}, "charge_+1": {"plane": ["(0 1 0)", "(0 1 0)", null, "(0 0 1)", "(0 0 1)"], "change_in_formation_energy_meV": [242, 128, 0, -37, -88], "the_same_at_the_conduction_band_meV": [-4, 7, 0, -208, -424], "mean_distance_from_S_to_its_3_nearest_Si_Å": [2.288, 2.291, 2.295, 2.303, 2.312], "mean_distance_from_O_to_its_2_nearest_Si_Å": [1.618, 1.619, 1.619, 1.62, 1.621]}, "charge_0": {"plane": ["(0 0 1)", "(0 0 1)", null, "(0 1 0)", "(0 1 0)"], "change_in_formation_energy_meV": [-313, -147, 0, -118, -243], "mean_distance_from_S_to_its_2_nearest_Si_Å": [2.155, 2.168, 2.187, 2.184, 2.184], "mean_distance_from_O_to_its_2_nearest_Si_Å": [1.659, 1.663, 1.669, 1.67, 1.672]}, "(+2/+1)_above_the_valence_band_eV": [0.371, 0.431, 0.473, 0.356, 0.237], "(+1/0)_above_the_valence_band_eV": [0.233, 0.513, 0.788, 0.706, 0.633], "notes": ["At -2%, the two levels of the charge +1 are in reverse order, so it isn't stable at any Fermi level there."]}, "uniaxial_stress_along_[1 1 0]_unless_another_is_named": {"strain_%": [-1.0, 0.0, 1.0], "stress_GPa": [-1.76, 0.0, 1.7], "volume_change_per_unit_strain": 0.59, "band_gap_eV": [1.027, 1.136, 1.048], "rise_of_the_valence_top_beyond_its_mean_slope_meV": [74, 0, 40], "what_spin–orbit_coupling_would_add_to_that_rise_meV": [-13, 0, -5], "charge_+2": {"direction": ["[1 1 0]", null, "[1 -1 0]"], "change_in_formation_energy_meV": [135, 0, -14], "the_same_at_the_conduction_band_meV": [-83, 0, -190], "mean_distance_from_S_to_its_4_nearest_Si_Å": [2.397, 2.404, 2.411], "mean_distance_from_O_to_its_2_nearest_Si_Å": [1.618, 1.618, 1.618]}, "charge_+1": {"direction": ["[1 1 0]", null, "[1 -1 0]"], "change_in_formation_energy_meV": [33, 0, -112], "the_same_at_the_conduction_band_meV": [-76, 0, -200], "mean_distance_from_S_to_its_3_nearest_Si_Å": [2.287, 2.295, 2.294], "mean_distance_from_O_to_its_2_nearest_Si_Å": [1.62, 1.619, 1.62]}, "charge_0": {"direction": ["[1 -1 0]", null, "[1 0 -1]"], "change_in_formation_energy_meV": [-118, 0, -87], "mean_distance_from_S_to_its_2_nearest_Si_Å": [2.175, 2.187, 2.192], "mean_distance_from_O_to_its_2_nearest_Si_Å": [1.664, 1.669, 1.67]}, "(+2/+1)_above_the_valence_band_eV": [0.371, 0.473, 0.375], "(+1/0)_above_the_valence_band_eV": [0.638, 0.788, 0.813]}}, "run_times": ["HSE06 relaxation and search for lower states of the perfect supercell, in the DFT code (256 atoms): 48 s on one H200.", "HSE06 relaxation and search for lower states, in the DFT code, 3 runs (257 atoms): 54 to 61 s each on one H100.", "HSE06 relaxations and searches for lower states under strain of the perfect supercell, in the DFT code, 6 runs (256 atoms): 78 to 147 s each on one H200.", "HSE06 relaxations and searches for lower states under strain, in the DFT code, 3 runs (257 atoms): 389 to 404 s each on one H100.", "r²SCAN relaxation and search for lower states of the perfect supercell, in the DFT code (256 atoms): 229 s on 16 vCPUs (AMD EPYC).", "r²SCAN relaxation, in the DFT code, 2 runs (257 atoms): 332 to 333 s each on 16 vCPUs (AMD EPYC 9755, Intel Xeon).", "DD-r²SCAN relaxation and search for lower states of the perfect supercell, in the DFT code (256 atoms): 62 s on one H200.", "DD-r²SCAN relaxation and search for lower states, in the DFT code, 3 runs (257 atoms): 67 to 71 s each on one H100.", "r²SCAN relaxation and search for lower states, in the DFT code, 3 runs (257 atoms): 306 to 795 s each on 16 vCPUs (Intel Xeon)."]}